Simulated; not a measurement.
{"reaction": "HfF4 + Si2H6 → Hf(SiH3)F3 + SiH3F", "what": "Silylation in the gas: F on Hf changes places with SiH3 on the Si of Si2H6.", "about": "One reaction of two uncharged molecules in the gas. The first is a precursor for atomic layer or chemical vapour deposition, a fragment of one or the product of its earlier exchanges, and the other a co-reactant, etchant, by-product or radical that it may meet. Such reactions run where doses overlap, and are only analogues of those on a surface. The reaction was listed by rule, so the same pair may react faster in another way, and its molecules may never have been made. Each is taken as a monomer, though some, such as BH3 and many of Al's, dimerise. Formulas show which atoms are joined, and no multiple bonds.", "method": {"program": "PySCF 2.15.1, in Gaussian basis sets with density fitting. Elements beyond Kr have scalar-relativistic core potentials, and lighter ones no relativity.", "search": "The learned potential OrbMol-v2 searched each molecule's shapes, conformers and spins. It sought the path from random guesses with the bonds half made, and by drawing the free molecules together, and followed each saddle down on both sides. Isomers of one complex are taken to interconvert freely.", "structures": "The lowest few forms of each molecule and the lowest path's saddles were relaxed in ωB97X-D3(BJ), in def2-TZVP with def2-SVP on C and H. So were that path's intermediates, and the reactants' complex and the deepest one where the potential binds them by over 34 kJ/mol, in one whole spin. That functional also gave the harmonic vibrations (by finite differences), the dipoles, the Mayer bond orders and the Hirshfeld charges, whose free atoms are spherical, spin-restricted Hartree–Fock ones.", "energies": "Single points on those structures in def2-TZVPD, with no counterpoise correction. ωB97M-V is the main method, and each molecule has the spin that is lowest in it. Open shells are unrestricted, and so is a singlet saddle, pair's complex or molecule with a partly filled d shell, where ωB97X-D3(BJ) finds that lower. Those states were tested for stability only in that functional, from which the others start. The d⁰ molecules of Cr, Ru and Os were tested too, unless a doubt says otherwise, but are taken as open shells only where all four functionals prefer that by 8 kJ/mol or more, since exact exchange favours it. Other singlet molecules are restricted and untested. r²SCAN has no exact exchange, and usually puts barriers too low. Spin–orbit coupling is left out, but for the levels of free O, OH and halogen atoms, which are from separate first-order PBE0 runs in our DFT code.", "CCSD(T)": "On restricted Hartree–Fock orbitals with a frozen core, in def2-TZVPP, plus MP2's change on going to def2-QZVPP. It isn't extrapolated to a complete basis. Transition metals' outer s and p shells, and the d shells of Ga to Br and In to I, are correlated in these valence bases with no counterpoise correction, which overbinds their saddles and complexes (by up to 26 kJ/mol, or 39%, in a few tests in MP2).", "thermal_terms": "Ideal gases at 1 bar, of rigid rotors with unscaled harmonic vibrations, each in one conformer. The entropy of modes under about 100 cm⁻¹ is damped by Grimme's formula. All the methods share these terms.", "rates": "Transition-state theory from the free reactants over each saddle, with Eckart's tunnelling. That is in series with their meeting, as hard spheres 5 Å across, and with the products' parting, by detailed balance with such a meeting (or for a single product, with its falling apart at kT/h). They're forward rates, in the limit of high pressure, with any complex in a steady state. An error of 10 kJ/mol changes one eightfold at 300 °C. The shared entropies' error can be tenfold too, and isn't in the spread."}, "known_errors": ["Against measurements on small molecules, ωB97M-V missed three of our five marks. Its reaction enthalpies are off by 7 kJ/mol on average (8%) in 27 cases with no transition metal, which passed, and by 20 (24%) in 14 with one, which missed. Its 16 rates of abstraction are off threefold on average, which passed. Its 12 other rates are off twentyfold, and their changes between like cases by 106%, which missed. The worst are its only two of transition metals: Ti(NMe2)4 with NH3 is ten million times too slow, for no known reason, and Fe(CO)4 with H2, which changes spin, 20,000 times too fast. Its 20 activation energies are off by 7 kJ/mol (42%), which missed. In that order CCSD(T), which lacks that Ti case, is off by 6%, 16%, elevenfold, eightfold and 21%. Four more cases have no calculated rate. Nearly all the rates are of silanes and germanes, and none is of Mo, W, Ru, Rh or Ir, nor of an exchange between centres, a silylation, an addition to an oxo or a transfer of O.", "In 47 random cases with a rate, most of them small, a separate search from other random starts gave one over ten times higher in 1 (2%), by 300,000 times, and over ten times lower in 2.", "DFT refines only the potential's lowest saddle for a stage, unless that fails. "], "molecules": {"HfF4": {"spin": "singlet", "reacting_bonds": ["Hf–F 1.90 Å, order 0.98"], "charges_e": ["Hf +1.07"], "dipole_D": 0.01, "symmetry_number": 12}, "Si2H6": {"spin": "singlet", "reacting_bonds": ["Si–Si 2.33 Å, order 0.95"], "charges_e": ["Si +0.20"], "dipole_D": 0.0, "symmetry_number": 6}, "Hf(SiH3)F3": {"spin": "singlet", "reacting_bonds": ["Hf–Si 2.71 Å, order 0.93"], "charges_e": ["Hf +0.89"], "dipole_D": 0.34, "symmetry_number": 3}, "SiH3F": {"spin": "singlet", "reacting_bonds": ["Si–F 1.61 Å, order 1.06"], "charges_e": ["Si +0.43"], "dipole_D": 1.32, "symmetry_number": 3}}, "reaction_enthalpy_at_298_K_kJ_mol": {"ωB97M-V": 91.0, "PW6B95-D3(BJ)": 92.0, "PBE0-D3(BJ)": 97.1, "r²SCAN-D4": 100.2, "CCSD(T)": 91.5, "range": "9.2 kJ/mol, 10% of their mean size", "signs": "agree"}, "of_which_zero_point_kJ_mol": 1.1, "reaction_entropy_at_298_K_J_mol_K": 18.7, "ωB97M-V_reaction_free_energy_at_1_bar_kJ_mol": {"100 °C": 84.5, "200 °C": 83.4, "300 °C": 82.5, "400 °C": 81.7}, "paths": [{"whole_spin": "singlet", "tries": 240, "path": "The lowest found. A lower one may exist.", "stages": [{"saddle_between": "the reactants' complex and the products' complex, by descents in DFT", "imaginary_mode_cm-1": "238i", "enthalpy_over_the_free_reactants_at_298_K_kJ_mol": {"ωB97M-V": 132.3, "PW6B95-D3(BJ)": 124.3, "PBE0-D3(BJ)": 132.0, "r²SCAN-D4": 128.0, "CCSD(T)": 139.7, "range": "15.4 kJ/mol, 12% of their mean size", "signs": "agree"}, "of_which_zero_point_kJ_mol": 6.1, "entropy_at_298_K_J_mol_K": -152.6, "parting": ["Hf–F 2.23 Å, order 0.31", "Si–Si 2.70 Å, order 0.51"], "forming": ["Hf–Si 2.77 Å, order 0.53", "Si–F 1.73 Å, order 0.73"], "other_bonds_between_the_two": ["Hf–Si 2.87 Å, order 0.25"], "charge_on_the_first_reactants_atoms_e": -0.12, "structure_Å": "Hf 0.00 0.00 0.00; F 1.25 0.08 -1.44; F -1.64 0.35 -0.89; F 1.42 -1.48 0.87; F 0.39 1.44 1.17; Si -1.51 -1.62 1.65; H -1.13 -2.21 2.96; H -1.89 -0.19 1.93; H -2.71 -2.31 1.10; Si 0.48 -2.82 0.29; H 1.71 -3.61 0.03; H 0.00 -2.28 -1.03; H -0.46 -3.81 0.88"}], "lowest_complexes_found": [{"what": "the products' complex", "enthalpy_over_the_free_reactants_at_298_K_kJ_mol": {"ωB97M-V": 50.3, "PW6B95-D3(BJ)": 53.1, "PBE0-D3(BJ)": 63.8, "r²SCAN-D4": 61.2, "range": "13.5 kJ/mol, 24% of their mean size", "signs": "agree"}, "entropy_at_298_K_J_mol_K": -119.7, "parting": ["Hf–F 2.36 Å, order 0.19", "Si–Si 3.87 Å, order 0.00"], "forming": ["Hf–Si 2.73 Å, order 0.92", "Si–F 1.66 Å, order 0.85"], "charge_on_the_first_reactants_atoms_e": -0.13}]}], "rates": {"°C": [100, 200, 300, 400], "log10_rate_constant_cm3_per_molecule_and_s": {"ωB97M-V": [-32.9, -28.9, -26.2, -24.3], "PW6B95-D3(BJ)": [-31.8, -28.0, -25.5, -23.7], "PBE0-D3(BJ)": [-32.9, -28.9, -26.2, -24.3], "r²SCAN-D4": [-32.3, -28.4, -25.8, -24.0], "CCSD(T)": [-34.0, -29.7, -26.9, -24.9], "range": [2.2, 1.7, 1.4, 1.2]}, "ωB97M-V_log10_chance_per_collision": [-23.4, -19.4, -16.8, -14.9], "ωB97M-V_limited_at_300_°C_by": "a saddle", "ωB97M-V_tunnelling_factor_at_the_highest_saddle": [1.0, 1.0, 1.0, 1.0]}, "run_times": ["search over shapes, conformers and spins, with the learned potential OrbMol-v2, 4 runs (5 to 8 atoms): 10 to 16 s each on 4 vCPUs (AMD EPYC, Intel Xeon).", "ωB97X-D3(BJ) relaxations and vibrations, and single points in four functionals, in PySCF, 2 runs (5 to 8 atoms): 80 to 193 s each on 8 vCPUs (AMD EPYC).", "ωB97X-D3(BJ) relaxations and vibrations, and single points in four functionals, in PySCF, 2 runs (5 to 8 atoms): 30 to 60 s each on 4 vCPUs (AMD EPYC).", "search for a reaction's path, with the learned potential OrbMol-v2, 2 runs (13 atoms): 341 to 533 s each on 16 vCPUs (AMD EPYC).", "ωB97X-D3(BJ) saddle search and vibrations, and single points in four functionals, in PySCF (13 atoms): 1,758 s on 8 vCPUs (AMD EPYC).", "ωB97X-D3(BJ) relaxation of a complex, its vibrations, and single points in four functionals, in PySCF (13 atoms): 590 s on 8 vCPUs (AMD EPYC).", "CCSD(T) in a triple-zeta basis, and MP2 in that and a quadruple-zeta one, in PySCF (13 atoms): 2,367 s on 16 vCPUs (AMD EPYC).", "CCSD(T) in a triple-zeta basis, and MP2 in that and a quadruple-zeta one, in PySCF, 2 runs (5 to 8 atoms): 209 to 550 s each on 8 vCPUs (AMD EPYC).", "CCSD(T) in a triple-zeta basis, and MP2 in that and a quadruple-zeta one, in PySCF, 2 runs (5 to 8 atoms): 18 to 59 s each on 4 vCPUs (AMD EPYC)."]}